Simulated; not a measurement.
{"reaction": "HfCpCl3 + SiH(OSiH3)3 → HfHCl3 + Si(OSiH3)3(cyclo[CHCHCHCHCH])", "site": "SiH(OSiH3)3 stands for a hydride. The surface is silica.", "what": "Exchange. It breaks Hf–C and Si–H, and makes Hf–H and Si–C.", "abbreviations": {"Cp": "cyclopentadienyl, C5H5"}, "about": "In area-selective deposition, unwanted growth often starts at a few sites or flaws of the surface that should stay bare. This is one first reaction at such a site, of a precursor, a fragment of one, an inhibitor, a co-reactant or a by-product. The second reactant is a small molecule that stands for one site of a surface, and its other groups only cap the bonds that would go on into the solid. It's free in the gas, so it lacks the solid's stiffness, crowding and neighbouring sites, and a cap that bends round and binds can set a value or a trend. Each molecule is taken as a monomer, though some dimerise, as many of Al's do. The entropies and rates are those of two free molecules, so they don't give a chance of sticking to a surface. The reaction was listed by rule, so the same pair may react faster in another way, and its molecules may never have been made. A complex may be held by a cap, and needn't be the lowest. Formulas show which atoms were joined at the start, and no multiple bonds.", "method": {"program": "PySCF 2.15.1, in Gaussian basis sets with density fitting. Elements beyond Kr have scalar-relativistic core potentials, and lighter ones no relativity.", "search": "The learned potential OrbMol-v2 searched each molecule's shapes, conformers and spins. It sought the path from random guesses with the bonds half made, and by drawing the free molecules together, and followed each saddle down on both sides. Isomers of one complex are taken to interconvert freely.", "structures": "The lowest few forms of each molecule and the lowest path's saddles were relaxed in ωB97X-D3(BJ), in def2-TZVP with def2-SVP on C and H. So were that path's intermediates, and the reactants' complex and the deepest one where the potential binds them by over 34 kJ/mol, in one whole spin. That functional also gave the harmonic vibrations (by finite differences), the dipoles, the Mayer bond orders and the Hirshfeld charges, whose free atoms are spherical, spin-restricted Hartree–Fock ones.", "energies": "Single points on those structures in def2-TZVPD, with no counterpoise correction. ωB97M-V is the main method, and each molecule has the spin that is lowest in it. Open shells are unrestricted, and so is a singlet saddle, pair's complex or molecule with a partly filled d shell, where ωB97X-D3(BJ) finds that lower. Those states were tested for stability only in that functional, from which the others start. The d⁰ molecules of Cr, Ru and Os were tested too, unless a doubt says otherwise, but are taken as open shells only where all four functionals prefer that by 8 kJ/mol or more, since exact exchange favours it. Other singlet molecules are restricted and untested. r²SCAN has no exact exchange, and usually puts barriers too low. Spin–orbit coupling is left out, but for the levels of free O, OH and halogen atoms, which are from separate first-order PBE0 runs in our DFT code.", "thermal_terms": "Ideal gases at 1 bar, of rigid rotors with unscaled harmonic vibrations, each in one conformer. The entropy of modes under about 100 cm⁻¹ is damped by Grimme's formula. All the methods share these terms.", "rates": "Transition-state theory from the free reactants over each saddle, with Eckart's tunnelling. That is in series with their meeting, as hard spheres 5 Å across, and with the products' parting, by detailed balance with such a meeting (or for a single product, with its falling apart at kT/h). They're forward rates, in the limit of high pressure, with any complex in a steady state. An error of 10 kJ/mol changes one eightfold at 300 °C. The shared entropies' error can be tenfold too, and isn't in the spread."}, "known_errors": ["Against measurements on small molecules, ωB97M-V missed three of our five marks. Its reaction enthalpies are off by 7 kJ/mol on average (8%) in 27 cases with no transition metal, which passed, and by 20 (24%) in 14 with one, which missed. Its 16 rates of abstraction are off threefold on average, which passed. Its 12 other rates are off twentyfold, and their changes between like cases by 106%, which missed. The worst are its only two of transition metals: Ti(NMe2)4 with NH3 is ten million times too slow, for no known reason, and Fe(CO)4 with H2, which changes spin, 20,000 times too fast. Its 20 activation energies are off by 7 kJ/mol (42%), which missed. In that order CCSD(T), which lacks that Ti case, is off by 6%, 16%, elevenfold, eightfold and 21%. Four more cases have no calculated rate. Nearly all the rates are of silanes and germanes, and none is of Mo, W, Ru, Rh or Ir, nor of an exchange between centres, a silylation, an addition to an oxo or a transfer of O.", "In 47 random cases with a rate, most of them small, a separate search from other random starts gave one over ten times higher in 1 (2%), by 300,000 times, and over ten times lower in 2.", "DFT refines only the potential's lowest saddle for a stage, unless that fails. ", "No site's model was checked against a measurement on a surface. So a small difference between two sites may be chance."], "molecules": {"HfCpCl3": {"spin": "singlet", "reacting_bonds": ["Hf–C 2.47 Å, order 0.37; summed over that group's 5 donor atoms, 1.82"], "charges_e": ["Hf +0.56"], "dipole_D": 4.32, "symmetry_number": 1}, "SiH(OSiH3)3": {"spin": "singlet", "reacting_bonds": ["Si–H 1.47 Å, order 0.97"], "charges_e": ["Si +0.56"], "dipole_D": 0.9, "symmetry_number": 3}, "HfHCl3": {"spin": "singlet", "reacting_bonds": ["Hf–H 1.83 Å, order 0.98"], "charges_e": ["Hf +0.66"], "dipole_D": 0.1, "symmetry_number": 3}, "Si(OSiH3)3(cyclo[CHCHCHCHCH])": {"spin": "singlet", "reacting_bonds": ["Si–C 1.87 Å, order 0.98"], "charges_e": ["Si +0.56"], "dipole_D": 0.71, "symmetry_number": 1}}, "reaction_enthalpy_at_298_K_kJ_mol": {"ωB97M-V": 178.7, "PW6B95-D3(BJ)": 189.6, "PBE0-D3(BJ)": 178.3, "r²SCAN-D4": 174.7, "range": "14.9 kJ/mol, 8% of their mean size", "signs": "agree"}, "of_which_zero_point_kJ_mol": -8.1, "reaction_entropy_at_298_K_J_mol_K": -1.9, "ωB97M-V_reaction_free_energy_at_1_bar_kJ_mol": {"100 °C": 179.3, "200 °C": 179.2, "300 °C": 179.1, "400 °C": 178.8}, "paths": [{"whole_spin": "singlet", "tries": 200, "path": "The lowest found. A lower one may exist.", "stages": [{"saddle_between": "the reactants' complex and the products' complex, by descents on the potential, whose saddle is like this one", "imaginary_mode_cm-1": "96i", "enthalpy_over_the_free_reactants_at_298_K_kJ_mol": {"ωB97M-V": 129.9, "PW6B95-D3(BJ)": 122.3, "PBE0-D3(BJ)": 121.8, "r²SCAN-D4": 123.7, "range": "8.1 kJ/mol, 7% of their mean size", "signs": "agree"}, "of_which_zero_point_kJ_mol": 2.5, "entropy_at_298_K_J_mol_K": -225.0, "parting": ["Hf–C 2.37 Å, order 0.62; summed over that group's 5 donor atoms, 0.91", "Si–H 1.52 Å, order 0.67"], "forming": ["Hf–H 2.14 Å, order 0.27", "Si–C 2.70 Å, order 0.20"], "other_bonds_between_the_two": ["Hf–O 2.28 Å, order 0.32", "Hf–Si 2.95 Å, order 0.19", "C–Si 2.73 Å, order 0.18"], "charge_on_the_first_reactants_atoms_e": -0.05, "structure_Å": "Hf 0.00 0.00 0.00; C -1.11 -2.36 -1.78; H -0.33 -3.12 -1.87; C -1.53 -1.73 -0.55; H -1.35 -2.17 0.44; C -2.66 -0.89 -0.87; H -3.24 -0.31 -0.16; C -2.90 -0.99 -2.24; H -3.67 -0.45 -2.79; C -1.95 -1.89 -2.80; H -1.90 -2.20 -3.85; Cl -1.33 0.59 1.84; Cl 0.61 2.23 -0.54; Cl 1.61 -1.21 1.23; Si 3.04 -1.05 -1.74; H 3.08 -2.49 -1.39; H 3.82 -0.22 -0.80; H 3.50 -0.83 -3.13; O 1.44 -0.52 -1.69; Si 0.31 -0.37 -2.91; H -0.78 0.14 -1.99; O 0.69 -1.57 -3.94; Si 0.91 -1.55 -5.58; H -0.29 -0.96 -6.24; H 2.11 -0.76 -5.93; H 1.08 -2.96 -6.01; O 0.49 0.96 -3.84; Si -0.12 2.49 -3.95; H 0.91 3.47 -3.53; H -1.34 2.60 -3.12; H -0.46 2.71 -5.37"}], "lowest_complexes_found": [{"what": "the products' complex", "enthalpy_over_the_free_reactants_at_298_K_kJ_mol": {"ωB97M-V": 97.2, "PW6B95-D3(BJ)": 96.2, "PBE0-D3(BJ)": 93.5, "r²SCAN-D4": 100.4, "range": "6.9 kJ/mol, 7% of their mean size", "signs": "agree"}, "entropy_at_298_K_J_mol_K": -217.7, "parting": ["Hf–C 3.03 Å, order 0.16; summed over that group's 5 donor atoms, 0.33", "Si–H 1.80 Å, order 0.34"], "forming": ["Hf–H 1.91 Å, order 0.57", "Si–C 1.91 Å, order 0.95"], "other_bonds_between_the_two": ["Hf–Si 3.04 Å, order 0.20", "Hf–O 2.17 Å, order 0.44"], "charge_on_the_first_reactants_atoms_e": 0.06}]}], "rates": {"°C": [100, 200, 300, 400], "log10_rate_constant_cm3_per_molecule_and_s": {"ωB97M-V": [-36.4, -32.3, -29.6, -27.6], "PW6B95-D3(BJ)": [-36.4, -31.5, -28.9, -27.1], "PBE0-D3(BJ)": [-35.3, -31.4, -28.8, -27.0], "r²SCAN-D4": [-35.5, -31.6, -29.0, -27.2], "range": [1.1, 0.9, 0.8, 0.6]}, "ωB97M-V_log10_chance_per_collision": [-26.7, -22.6, -20.0, -18.1], "ωB97M-V_limited_at_300_°C_by": "a saddle", "ωB97M-V_tunnelling_factor_at_the_highest_saddle": [1.0, 1.0, 1.0, 1.0]}, "doubts": ["Some of these results are doubtful; see the notes after them."], "notes_on_the_results": {"doubts": ["The highest saddle is also held by another of the model's groups (Hf–O 2.28 Å, order 0.32). Unless that is a neighbouring group of the site itself, a surface may not offer it, so the saddle may lie too low."]}, "run_times": ["search over shapes, conformers and spins, with the learned potential OrbMol-v2, 3 runs (5 to 17 atoms): 14 to 73 s each on 4 vCPUs (AMD EPYC, Intel Xeon).", "ωB97X-D3(BJ) relaxations and vibrations, and single points in four functionals, in PySCF, 3 runs (5 to 17 atoms): 129 to 1,118 s each on 8 vCPUs (AMD EPYC).", "search over shapes, conformers and spins, with the learned potential OrbMol-v2 (26 atoms): 172 s on 16 vCPUs (AMD EPYC).", "ωB97X-D3(BJ) relaxations and vibrations, and single points in four functionals, in PySCF (26 atoms): 2,479 s on 16 vCPUs (AMD EPYC).", "search for a reaction's path, with the learned potential OrbMol-v2, 2 runs (31 atoms): 2,247 to 2,743 s each on 16 vCPUs (AMD EPYC).", "ωB97X-D3(BJ) saddle search and vibrations, and single points in four functionals, in PySCF (31 atoms): 9,630 s on 32 vCPUs (Intel Xeon).", "ωB97X-D3(BJ) relaxation of a complex, its vibrations, and single points in four functionals, in PySCF (31 atoms): 7,671 s on 32 vCPUs (Intel Xeon)."]}